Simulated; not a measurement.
{"film": "amorphous In–Ga–Zn oxide (In:Ga:Zn = 1:3:2)", "defect": "one H in an oxygen vacancy", "series": "Single H atoms in oxygen vacancies in amorphous In–Ga–Zn oxide (In:Ga:Zn = 1:3:2), from site to site", "method": "Plane-wave PAW DFT in our DFT code, at the one k-point (¼, ¼, ¼) and at the film's own fixed lattice. r²SCAN found the structures, with the middle of a smooth cutoff at 330 eV in the searches and then at 540 eV. HSE06, DD-PBE0 and HISS are single points at those structures, at 510 eV. DD-PBE0 has 1/ε∞ = 0.294 of exact exchange, by the film's calculated ε∞, and HISS is a double range-separated hybrid. An even number of electrons was relaxed without spin, and then tested for a lower magnetic state in r²SCAN, but in the hybrids only at saddles with a narrow gap. \"HSE06, relaxed\" is no single point, but has each structure converged again in HSE06. At each charge DFT relaxed starting structures about the site, and for a full shell that stayed there a learned potential proposed more. The lowest form at the site was taken, which needn't be the lowest in the cell. Where hops were searched, it then settled, step by step, into any lower minimum that it reaches with its electrons kept, either over less than 0.2 eV or, if that minimum is no hop away, by a way no higher than its lowest hop. Values are for the settled form unless they say otherwise. Only forms with the H on metal were searched, and a hydroxyl beside trapped electrons may lie lower. Further electrons count as the defect's if a metal within 4.2 Å of the H has a good share of them, so their trap may be a new bond beside it. Some starts at −1 moved metals or an O by 1 to 3 Å to make room for one, and how fast such a form arises is unknown. The learned potential followed up only the first round of those starts, and only where that gave a new or lower form. A hop moves an O or H by over 1.5 Å to another site, or changes what an H is bonded to. It keeps any trapped electrons at every minimum and saddle on its way, and in r²SCAN has a barrier back of at least 0.15 eV. Its barrier is r²SCAN's highest saddle over the start, with no zero-point energy or correction for images. Where it has several, those within 0.1 eV of that one were tested too, and some lower ones, as where its prefactor is large. Its rate adds the waiting time over any of them that lengthens the wait by a quarter or more in some method. An untested one may still be the slowest. A rate is along that one way, and counts no time in any minimum but the start. A hop's end may fall further. A single hop may be undone, so these aren't the activation energies of diffusion. Climbing-image nudged elastic bands (NEBs) ran towards the likeliest neighbouring minima. A saddle was sought at each hump, and any that converged was relaxed down both sides, until saddles, or NEBs with no hump, joined the two ends, or a few rounds had run. The lowest hops found are given, with each sort of end in turn. Rates are from harmonic transition-state theory with quantum modes and no thermal expansion, times Skodje and Truhlar's tunnelling factor for a parabolic barrier. A prefactor is one saddle's rate divided by exp(−barrier/kT), so it includes the zero-point energy, which the barrier leaves out. Every method's rate has r²SCAN's prefactor, in which any other mode within 15 cm⁻¹ of zero counts as 15. The modes are the whole cell's, at the lower cutoff. Structures and charges are r²SCAN's. In, Ga and Zn count as bonded to O within 2.65, 2.35 and 2.5 Å, and to H within 2.45, 2.2 and 2.25. A bond to O is broken or made if it passes that by 0.15 Å on both sides. Coordinates are in Å from the O, the vacant site, the H or the middle of two H.", "film's_making": "The film is modelled by 8 cubic, periodic and stoichiometric cells of 168 atoms, with no surface and no hydrogen of their own. A learned potential cooled each from a melt, at 10 K/ps from 1,900 to 700 K, at no pressure. r²SCAN relaxed the cells to zero pressure, though a cube keeps a shear stress of about 1 GPa, and aged them: it put a vacancy (neutral, and +2) or a proton at each O, or a hydride beside each metal atom, relaxed, undid that and relaxed again, and kept any form that was over 0.04 eV lower with no O–O or metal–metal bond. A wider search can still find lower ones. A sputtered or ALD film isn't made so, and its structure may differ.", "known_errors": "At 34 sites r²SCAN's search was repeated with twice the effort and another seed. Of their 50 lowest barriers, 37 stayed within 0.05 eV. The rest moved by a median of 24%, and three several-fold, mostly as the defect began in another form. At the full cutoff and with opposite finite differences, 12 hops' r²SCAN prefactors moved by 0.08 of a decade (root mean square; 20%), but the harmonic approximation itself wasn't tested. Converged again in cells eight times as large, in r²SCAN at the lower cutoff, 61 barriers moved by 0.10 eV (root mean square; 12% of their mean), and most where the defect rearranges the film widely. Nine more had saddles whose filled level lay over r²SCAN's conduction edge or within 0.3 eV of it, and at least four of those ionised. Even with their electrons kept at the defect, the nine fell by 25% on average (17% in HSE06 at those structures), and two by over 75%. At the same structures, 31 r²SCAN barriers differed in VASP by 0.05 eV (root mean square; 6%). Against the RPA at the same structures, 36 barriers of defects with H were on average 12% lower in r²SCAN, and 7 to 8% in HSE06 and DD-PBE0, while HISS's scattered by 12%. For 24 of bare vacancies, the root mean square difference was 5% in HSE06 and DD-PBE0, 10% in r²SCAN and 14% in HISS.", "lab_check": "We found no measured barrier or rate that is known to be this defect's, so these values are unchecked. Models of films' anneals and transistors' drift that were built on like calculations have missed their tests against measurements.", "cell": {"atoms": "In12 Ga36 Zn24 O96", "side_Å": 12.81, "film's_density_g/cm³": 5.48}, "site": "cell 2, site 142 (InGa2), an O that was chosen at random, apart from its cell's others", "charges": [{"charge": "+1", "start": {"vacant_O_site_in_the_perfect_film": {"its_metals_(and_how_many_O_each_has)": "Ga at 1.85 Å (4 O), Ga at 1.86 Å (4 O), In at 2.21 Å (5 O)", "Bader_charge_e": -1.31, "electron's_potential_energy_over_the_mean_at_O_eV": -0.48}, "hydrogen_is": "H on metal", "hydrogen": [{"nearest_O_Å": 2.663, "its_metals": "Ga at 1.72 Å (3 O), Ga at 1.74 Å (3 O)", "Bader_charge_e": -0.48}]}, "search": "36 relaxations at neighbouring places, 26 NEBs and 36 saddles", "hops": [{"hop": "from H on metal to a hydroxyl", "saddles_on_the_way": 1, "H_moves_Å": [2.65], "film's_change": {"furthest_move": "O by 1.01 Å", "move_over_0.5_Å": "2 O", "bonds_broken": "1 In–O and 1 Zn–O"}, "saddle": {"its_unstable_mode_moves_most": "H", "hydrogen": [{"nearest_O_Å": 1.505, "its_metals": "Ga at 1.77 Å (3 O)", "Bader_charge_e": -0.05}], "atoms_within_3.5_Å_of_the_moving_H_xyz": "H 0.00 0.00 0.00; O -0.21 1.49 -0.07; Ga 1.59 -0.64 0.43; Ga -0.85 -1.90 1.22; In -1.23 1.44 1.74; O 2.50 0.95 -0.01; O -1.23 -0.62 2.48; O 0.88 0.28 -2.76; Zn 1.92 1.59 -1.72; O 1.97 -0.82 2.23; O -2.16 -0.33 -2.27; In -0.31 -1.45 -2.80; O -2.16 -2.34 0.01; O 2.59 -1.72 -0.68; Ga -0.41 3.01 -1.10; O -3.03 0.95 0.92; Zn 2.13 1.78 1.81; O 0.55 1.44 2.99; In -3.39 -0.63 -0.46", "imaginary_wavenumber_cm⁻¹": 1246}, "end": {"hydrogen_is": "a hydroxyl", "hydrogen": [{"nearest_O_Å": 1.019, "next_O_Å": 1.46, "between_those_O_Å": 2.48, "nearest_O's_metals": "Ga at 1.83 Å (4 O), In at 2.11 Å (5 O)", "Bader_charge_e": 0.62}], "trapped_electrons": {"in_a_bond_whose_level_is_mixed_with_r²SCAN's_highest_valence_state,_or_lies_under_it": "Ga with 3 O (and gains 0.63 e), Ga with 3 O (and gains 0.59 e)", "closest_of_those_metals": "Ga–Ga at 2.49 Å, against 3.18 in the perfect film"}}, "end_over_the_start_eV": {"r²SCAN": -0.64, "HSE06": -0.74, "DD-PBE0": -0.73, "HISS": -0.7, "HSE06, relaxed": -0.74}, "barrier_eV": {"r²SCAN": 1.31, "HSE06": 1.38, "DD-PBE0": 1.46, "HISS": 1.65, "HSE06, relaxed": 1.39}, "barrier's_range_across_methods": {"eV": 0.34, "percent_of_their_mean": 23}, "zero-point_change_eV": -0.1, "rates": {"100 °C": {"prefactor_THz": 740.0, "log10_of_the_rate_per_second": {"r²SCAN": -2.8, "HSE06": -3.8, "DD-PBE0": -4.9, "HISS": -7.4, "HSE06, relaxed": -3.9}, "range_in_decades": 4.5, "H's_rate_over_D's": 3.8}, "250 °C": {"prefactor_THz": 220.0, "log10_of_the_rate_per_second": {"r²SCAN": 1.7, "HSE06": 1.0, "DD-PBE0": 0.3, "HISS": -1.5, "HSE06, relaxed": 1.0}, "range_in_decades": 3.2, "H's_rate_over_D's": 2.2}, "400 °C": {"prefactor_THz": 140.0, "log10_of_the_rate_per_second": {"r²SCAN": 4.3, "HSE06": 3.8, "DD-PBE0": 3.2, "HISS": 1.8, "HSE06, relaxed": 3.8}, "range_in_decades": 2.5, "H's_rate_over_D's": 1.8}}}, {"hop": "from H on metal to a hydroxyl", "saddles_on_the_way": 1, "H_moves_Å": [3.14], "film's_change": {"furthest_move": "O by 0.44 Å"}, "saddle": {"its_unstable_mode_moves_most": "H", "hydrogen": [{"nearest_O_Å": 1.293, "next_O_Å": 2.73, "between_those_O_Å": 2.81, "nearest_O's_metals": "Ga at 1.88 Å (4 O), Ga at 1.93 Å (5 O), In at 2.61 Å (6 O)", "Bader_charge_e": 0.07}], "atoms_within_3.5_Å_of_the_moving_H_xyz": "H 0.00 0.00 0.00; O 1.06 0.13 -0.73; Ga -1.35 -0.06 1.14; Ga 1.13 1.85 0.04; O 1.42 -2.18 0.83; Ga 2.35 -1.31 -0.60; In -0.64 0.40 -2.69; O 1.45 1.60 1.84; O -1.17 -1.61 2.16; O -2.90 -0.49 0.10; Ga -0.25 -2.89 1.22; O -0.89 -3.05 -0.57; O -1.74 1.31 2.44; Zn -2.35 -1.87 -1.32; O 0.94 -0.86 -3.20; O -0.05 3.47 0.13", "imaginary_wavenumber_cm⁻¹": 1165}, "end": {"hydrogen_is": "a hydroxyl", "hydrogen": [{"nearest_O_Å": 1.005, "next_O_Å": 1.52, "between_those_O_Å": 2.52, "nearest_O's_metals": "Zn at 1.99 Å (4 O), Zn at 2.07 Å (4 O), In at 2.26 Å (5 O)", "Bader_charge_e": 0.63}], "trapped_electrons": {"in_a_bond_whose_level_is_mixed_with_r²SCAN's_highest_valence_state,_or_lies_under_it": "Ga with 3 O (and gains 0.64 e), Ga with 3 O (and gains 0.59 e)", "closest_of_those_metals": "Ga–Ga at 2.49 Å, against 3.18 in the perfect film"}}, "end_over_the_start_eV": {"r²SCAN": -0.97, "HSE06": -1.07, "DD-PBE0": -1.05, "HISS": -0.97, "HSE06, relaxed": -1.08}, "barrier_eV": {"r²SCAN": 1.35, "HSE06": 1.47, "DD-PBE0": 1.56, "HISS": 1.79, "HSE06, relaxed": 1.47}, "barrier's_range_across_methods": {"eV": 0.43, "percent_of_their_mean": 28}, "zero-point_change_eV": -0.12, "rates": {"100 °C": {"prefactor_THz": 740.0, "log10_of_the_rate_per_second": {"r²SCAN": -3.4, "HSE06": -5.0, "DD-PBE0": -6.2, "HISS": -9.3, "HSE06, relaxed": -5.0}, "range_in_decades": 5.9, "H's_rate_over_D's": 3.5}, "250 °C": {"prefactor_THz": 220.0, "log10_of_the_rate_per_second": {"r²SCAN": 1.3, "HSE06": 0.2, "DD-PBE0": -0.7, "HISS": -2.9, "HSE06, relaxed": 0.2}, "range_in_decades": 4.2, "H's_rate_over_D's": 2.2}, "400 °C": {"prefactor_THz": 140.0, "log10_of_the_rate_per_second": {"r²SCAN": 4.0, "HSE06": 3.1, "DD-PBE0": 2.5, "HISS": 0.8, "HSE06, relaxed": 3.1}, "range_in_decades": 3.2, "H's_rate_over_D's": 1.8}}}, {"hop": "H moves among the metals", "saddles_on_the_way": 1, "H_moves_Å": [3.12], "film's_change": {"furthest_move": "O by 1.74 Å", "move_over_0.5_Å": "2 O, 1 Zn and 1 Ga", "bonds_broken": "1 In–O and 2 Zn–O", "bonds_made": "1 In–O and 2 Ga–O"}, "saddle": {"its_unstable_mode_moves_most": "H", "hydrogen": [{"nearest_O_Å": 2.232, "its_metals": "Ga at 1.71 Å (3 O), In at 2.13 Å (5 O), In at 2.31 Å (5 O)", "Bader_charge_e": -0.45}], "atoms_within_3.5_Å_of_the_moving_H_xyz": "H 0.00 0.00 0.00; Ga 0.34 -1.43 0.87; In -2.00 -0.03 -0.74; O 0.39 -2.01 -0.90; In 0.14 1.81 1.43; O 0.03 -0.20 2.31; O -1.69 1.68 0.55; O 1.69 1.97 -0.10; O -0.93 0.11 -2.59; Ga 2.97 0.45 -0.19; In 1.01 -1.11 -2.75; O -3.19 -0.98 0.70", "imaginary_wavenumber_cm⁻¹": 234}, "end": {"hydrogen_is": "H on metal", "hydrogen": [{"nearest_O_Å": 2.385, "its_metals": "Ga at 1.67 Å (3 O), Zn at 1.79 Å (3 O), In at 2.11 Å (5 O)", "Bader_charge_e": -0.49}]}, "end_over_the_start_eV": {"r²SCAN": 0.93, "HSE06": 0.99, "DD-PBE0": 1.02, "HISS": 1.09, "HSE06, relaxed": 0.99}, "barrier_eV": {"r²SCAN": 2.46, "HSE06": 2.57, "DD-PBE0": 2.65, "HISS": 2.86, "HSE06, relaxed": 2.57}, "barrier's_range_across_methods": {"eV": 0.4, "percent_of_their_mean": 15}, "zero-point_change_eV": -0.08, "rates": {"100 °C": {"prefactor_THz": 530.0, "log10_of_the_rate_per_second": {"r²SCAN": -18.5, "HSE06": -20.0, "DD-PBE0": -21.0, "HISS": -24.0, "HSE06, relaxed": -20.0}, "range_in_decades": 5.4, "H's_rate_over_D's": 1.2}, "250 °C": {"prefactor_THz": 380.0, "log10_of_the_rate_per_second": {"r²SCAN": -9.1, "HSE06": -10.2, "DD-PBE0": -10.9, "HISS": -13.0, "HSE06, relaxed": -10.2}, "range_in_decades": 3.9, "H's_rate_over_D's": 1.2}, "400 °C": {"prefactor_THz": 330.0, "log10_of_the_rate_per_second": {"r²SCAN": -3.9, "HSE06": -4.7, "DD-PBE0": -5.3, "HISS": -6.9, "HSE06, relaxed": -4.8}, "range_in_decades": 3.0, "H's_rate_over_D's": 1.2}}}]}], "note_on_the_runs": "A run of rough relaxations has up to four, with the time of all and the steps of the longest.", "run_times": ["rough r²SCAN relaxations of a search, in our DFT code, 9 runs (168 atoms): 376 to 586 s each on 8 vCPUs (AMD EPYC).", "rough r²SCAN bands, with their saddles and descents, in our DFT code, 26 runs (168 atoms): 146 to 2,373 s each on 8 vCPUs (AMD EPYC, Intel Xeon).", "r²SCAN saddle search and single point, in our DFT code, 3 runs (168 atoms): 266 to 347 s each on 8 vCPUs (AMD EPYC).", "single points in HSE06, DD-PBE0, HISS, with the search for lower states, in our DFT code, 6 runs (168 atoms): 36 to 69 s each on one H200.", "HSE06 saddle search and single point, in our DFT code, 3 runs (168 atoms): 27 to 34 s each on one H200.", "r²SCAN relaxation and single point, in our DFT code, 3 runs (168 atoms): 202 to 227 s each on 8 vCPUs (AMD EPYC).", "HSE06 relaxation and single point, in our DFT code, 3 runs (168 atoms): 20 to 29 s each on one H200.", "the whole cell's rough r²SCAN force constants, by finite differences, in our DFT code, 3 runs (168 atoms): 154 to 178 s each on one H200.", "the whole cell's rough r²SCAN force constants, by finite differences, in our DFT code (168 atoms): 190 s on one H100."]}